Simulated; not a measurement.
{"film": "amorphous Sn–Zn oxide (Sn:Zn = 1:2)", "defect": "one H in an oxygen vacancy", "series": "Single H atoms in oxygen vacancies in amorphous Sn–Zn oxide (Sn:Zn = 1:2), from site to site", "method": "Plane-wave PAW DFT in our DFT code, at the one k-point (¼, ¼, ¼) and at the film's own fixed lattice. r²SCAN found the structures, with the middle of a smooth cutoff at 330 eV in the searches and then at 540 eV. HSE06, DD-PBE0 and HISS are single points at those structures, at 510 eV. DD-PBE0 has 1/ε∞ = 0.269 of exact exchange, by the film's calculated ε∞, and HISS is a double range-separated hybrid. An even number of electrons was relaxed without spin, and then tested for a lower magnetic state in r²SCAN, but in the hybrids only at saddles with a narrow gap. \"HSE06, relaxed\" is no single point, but has each structure converged again in HSE06. At each charge DFT relaxed starting structures about the site, and for a full shell that stayed there a learned potential proposed more. The lowest form at the site was taken, which needn't be the lowest in the cell. Where hops were searched, it then settled, step by step, into any lower minimum that it reaches with its electrons kept, either over less than 0.2 eV or, if that minimum is no hop away, by a way no higher than its lowest hop. Values are for the settled form unless they say otherwise. Only forms with the H on metal were searched, and a hydroxyl beside trapped electrons may lie lower, as one did by 1.1 eV in r²SCAN in a cell of amorphous SnO₂. Further electrons count as the defect's if a metal within 4.2 Å of the H has a good share of them, so their trap may be a new bond beside it. Some starts at −1 moved metals, an O or the H by 1 to 3 Å to make room for one, and how fast such a form arises is unknown. The learned potential followed up only the first round of those starts, and only where that gave a new or lower form. A hop moves an O or H by over 1.5 Å to another site, or changes what an H is bonded to. It keeps any trapped electrons at every minimum and saddle on its way, and in r²SCAN has a barrier back of at least 0.15 eV. Its barrier is r²SCAN's highest saddle over the start, with no zero-point energy or correction for images. Where it has several, those within 0.1 eV of that one were tested too, and some lower ones, as where its prefactor is large. Its rate adds the waiting time over any of them that lengthens the wait by a quarter or more in some method. An untested one may still be the slowest. A rate is along that one way, and counts no time in any minimum but the start. A hop's end may fall further. A single hop may be undone, so these aren't the activation energies of diffusion. Climbing-image nudged elastic bands (NEBs) ran towards the likeliest neighbouring minima. A saddle was sought at each hump, and any that converged was relaxed down both sides, until saddles, or NEBs with no hump, joined the two ends, or a few rounds had run. The lowest hops found are given, with each sort of end in turn. Rates are from harmonic transition-state theory with quantum modes and no thermal expansion, times Skodje and Truhlar's tunnelling factor for a parabolic barrier. A prefactor is one saddle's rate divided by exp(−barrier/kT), so it includes the zero-point energy, which the barrier leaves out. Every method's rate has r²SCAN's prefactor, in which any other mode within 15 cm⁻¹ of zero counts as 15. The modes are the whole cell's, at the lower cutoff. Structures and charges are r²SCAN's. A metal counts as bonded to O and to H within 2.6 and 2.35 Å for Sn and 2.5 and 2.25 Å for Zn. A bond to O is broken or made if it passes that by 0.15 Å on both sides. Coordinates are in Å from the O, the vacant site, the H or the middle of two H.", "film's_making": "The film is modelled by 6 cubic and periodic cells of 154 atoms, with no surface and no hydrogen of their own. They're fully oxidised (Sn at +4, Zn at +2), so no cation dopes them, and they have no carriers. A learned potential cooled each from a melt, at 30 K/ps from 1,900 to 700 K, at no pressure. Its cations began mixed at random, and cells so small can't show whether they would separate. 1 more of this film's cells was dropped for beginning to crystallise. r²SCAN relaxed the cells to zero pressure, though a cube keeps a shear stress, mostly of 1 to 2 GPa, and aged them: it put a vacancy (neutral, and +2) or a proton at each O, or a hydride beside each metal atom, relaxed, undid that and relaxed again, and kept forms that were over 0.04 eV lower with no O–O or metal–metal bond. A wider search can still find lower ones. A sputtered or ALD film isn't made so, and its structure may differ.", "known_errors": "A random sample of defects was repeated, across some tens of amorphous oxides of In or Sn with various other cations. At the same structures, 55 r²SCAN barriers differed in VASP by 0.04 eV (root mean square; 5% of their mean). Against the RPA at the same structures, 227 barriers differed by 14% of their mean in r²SCAN, 8% in HSE06, 7% in DD-PBE0 and 18% in HISS (root mean squares). On average r²SCAN's were 7% lower, and HISS's 7% higher. The following tests are of the same methods in amorphous In–Ga–Zn oxides, and not in this film. At 34 sites r²SCAN's search was repeated with twice the effort and another seed. Of their 50 lowest barriers, 37 stayed within 0.05 eV. The rest moved by a median of 24%, and three several-fold, mostly as the defect began in another form. At the full cutoff and with opposite finite differences, 12 hops' r²SCAN prefactors moved by 0.08 of a decade (root mean square; 20%), but the harmonic approximation itself wasn't tested. Converged again in cells eight times as large, in r²SCAN at the lower cutoff, 61 barriers moved by 0.10 eV (root mean square; 12% of their mean), and most where the defect rearranges the film widely. Nine more had saddles whose filled level lay over r²SCAN's conduction edge or within 0.3 eV of it, and at least four of those ionised. Even with their electrons kept at the defect, the nine fell by 25% on average (17% in HSE06 at those structures), and two by over 75%.", "lab_check": "Nothing that this method gives for defects in this film has been checked against measurements. Against six measured amorphous oxides with Sn or Mg, HSE06's gaps were on average 31% too narrow, and HISS's and DD-PBE0's 12 and 15% off (root mean squares). What follows is of the same method in oxides of In, Ga and Zn alone. We found no measured barrier or rate that is known to be this defect's, so these values are unchecked. Models of films' anneals and transistors' drift that were built on like calculations have missed their tests against measurements.", "cell": {"atoms": "Sn22 Zn44 O88", "side_Å": 12.43, "film's_density_g/cm³": 5.98}, "site": "cell 3, site 103 (Sn2Zn), an O that was chosen at random, apart from its cell's others", "charges": [{"charge": "+1", "start": {"vacant_O_site_in_the_perfect_film": {"its_metals_(and_how_many_O_each_has)": "Zn at 1.97 Å (4 O), Sn at 1.97 Å (5 O), Sn at 2.05 Å (6 O)", "Bader_charge_e": -1.29, "electron's_potential_energy_over_the_mean_at_O_eV": -0.21}, "hydrogen_is": "H on metal", "hydrogen": [{"nearest_O_Å": 2.565, "its_metals": "Sn at 1.76 Å (4 O), Zn at 2.10 Å (3 O)", "Bader_charge_e": -0.42}]}, "search": "36 relaxations at neighbouring places, 26 NEBs and 32 saddles", "hops": [{"hop": "from H on metal to a hydroxyl", "saddles_on_the_way": 1, "H_moves_Å": [2.51], "film's_change": {"furthest_move": "O by 0.78 Å", "move_over_0.5_Å": "1 O and 1 Zn", "bonds_broken": "1 Zn–O", "bonds_made": "2 Zn–O"}, "saddle": {"its_unstable_mode_moves_most": "H", "hydrogen": [{"nearest_O_Å": 1.51, "its_metals": "Sn at 1.82 Å (4 O)", "Bader_charge_e": -0.04}], "atoms_within_3.5_Å_of_the_moving_H_xyz": "H 0.00 0.00 0.00; O 0.86 0.74 0.99; Sn -1.43 0.26 -1.09; Sn -0.08 -0.04 2.51; Zn 0.74 2.49 0.29; O -1.28 2.33 -0.37; Zn -1.07 -2.47 0.44; O -0.33 -1.96 2.11; O 0.01 -2.96 -1.13; O -1.93 -1.38 -2.12; O -1.04 1.22 -2.83; O -2.11 0.83 2.40; O -3.25 0.58 -0.13", "imaginary_wavenumber_cm⁻¹": 826}, "end": {"hydrogen_is": "a hydroxyl", "hydrogen": [{"nearest_O_Å": 0.985, "next_O_Å": 2.02, "between_those_O_Å": 2.97, "nearest_O's_metals": "Zn at 1.93 Å (5 O), Sn at 2.04 Å (5 O)", "Bader_charge_e": 0.62}], "trapped_electrons": {"of_the_highest_filled_level": "Sn with 4 O has 24% (and gains 0.88 e), Zn with 3 O has 11% (and gains 0.20 e)", "closest_of_those_metals": "Sn–Zn at 2.70 Å, against 3.24 in the perfect film"}}, "end_over_the_start_eV": {"r²SCAN": -0.41, "HSE06": -0.41, "DD-PBE0": -0.38, "HISS": -0.22}, "barrier_eV": {"r²SCAN": 0.66, "HSE06": 0.68, "DD-PBE0": 0.7, "HISS": 0.83, "HSE06, relaxed": 0.69}, "barrier's_range_across_methods": {"eV": 0.17, "percent_of_their_mean": 24}, "zero-point_change_eV": -0.07, "rates": {"100 °C": {"prefactor_THz": 260.0, "log10_of_the_rate_per_second": {"r²SCAN": 5.5, "HSE06": 5.3, "DD-PBE0": 4.9, "HISS": 3.2, "HSE06, relaxed": 5.1}, "range_in_decades": 2.3, "H's_rate_over_D's": 2.1}, "250 °C": {"prefactor_THz": 150.0, "log10_of_the_rate_per_second": {"r²SCAN": 7.8, "HSE06": 7.6, "DD-PBE0": 7.4, "HISS": 6.2, "HSE06, relaxed": 7.5}, "range_in_decades": 1.7, "H's_rate_over_D's": 1.7}, "400 °C": {"prefactor_THz": 110.0, "log10_of_the_rate_per_second": {"r²SCAN": 9.1, "HSE06": 9.0, "DD-PBE0": 8.8, "HISS": 7.8, "HSE06, relaxed": 8.9}, "range_in_decades": 1.3, "H's_rate_over_D's": 1.6}}, "notes": ["At the end, relaxing in HSE06 led to another structure, with a move of 0.9 Å, so that has no value."]}, {"hop": "from H on metal to a hydroxyl", "saddles_on_the_way": 1, "H_moves_Å": [1.85], "film's_change": {"furthest_move": "O by 0.76 Å", "move_over_0.5_Å": "1 O and 1 Zn", "bonds_broken": "2 Zn–O", "bonds_made": "2 Zn–O"}, "saddle": {"its_unstable_mode_moves_most": "H", "hydrogen": [{"nearest_O_Å": 1.504, "its_metals": "Sn at 1.86 Å (4 O)", "Bader_charge_e": 0.02}], "atoms_within_3.5_Å_of_the_moving_H_xyz": "H 0.00 0.00 0.00; O 0.29 -1.45 -0.28; Sn -1.37 1.18 -0.45; Zn -0.78 -1.88 1.23; O -1.93 -0.41 -1.58; Zn -0.57 -1.30 -2.56; O -0.52 -0.90 2.84; O 2.37 -0.90 -1.92; O 1.04 2.19 2.15; Sn 1.97 -2.49 -0.67; Sn -0.18 1.02 3.11; O -1.12 2.23 -2.18; O -1.23 3.23 0.29", "imaginary_wavenumber_cm⁻¹": 1010}, "end": {"hydrogen_is": "a hydroxyl", "hydrogen": [{"nearest_O_Å": 0.968, "next_O_Å": 2.34, "between_those_O_Å": 2.74, "nearest_O's_metals": "Sn at 2.05 Å (5 O), Zn at 2.11 Å (4 O)", "Bader_charge_e": 0.56}], "trapped_electrons": {"of_the_highest_filled_level": "Sn with 4 O has 23% (and gains 0.97 e), Zn with 4 O has 7% (and gains 0.12 e)", "closest_of_those_metals": "Sn–Zn at 2.85 Å, against 3.24 in the perfect film"}}, "end_over_the_start_eV": {"r²SCAN": -0.57, "HSE06": -0.62, "DD-PBE0": -0.59, "HISS": -0.46, "HSE06, relaxed": -0.59}, "barrier_eV": {"r²SCAN": 0.73, "HSE06": 0.75, "DD-PBE0": 0.78, "HISS": 0.93, "HSE06, relaxed": 0.78}, "barrier's_range_across_methods": {"eV": 0.2, "percent_of_their_mean": 25}, "zero-point_change_eV": -0.06, "rates": {"100 °C": {"prefactor_THz": 28.0, "log10_of_the_rate_per_second": {"r²SCAN": 3.5, "HSE06": 3.3, "DD-PBE0": 2.9, "HISS": 0.9, "HSE06, relaxed": 2.9}, "range_in_decades": 2.6, "H's_rate_over_D's": 2.6}, "250 °C": {"prefactor_THz": 14.0, "log10_of_the_rate_per_second": {"r²SCAN": 6.1, "HSE06": 5.9, "DD-PBE0": 5.6, "HISS": 4.2, "HSE06, relaxed": 5.6}, "range_in_decades": 1.9, "H's_rate_over_D's": 1.9}, "400 °C": {"prefactor_THz": 10.0, "log10_of_the_rate_per_second": {"r²SCAN": 7.5, "HSE06": 7.4, "DD-PBE0": 7.2, "HISS": 6.1, "HSE06, relaxed": 7.2}, "range_in_decades": 1.5, "H's_rate_over_D's": 1.7}}}, {"hop": "H moves among the metals", "saddles_on_the_way": 1, "H_moves_Å": [2.42], "film's_change": {"furthest_move": "Sn by 0.86 Å", "move_over_0.5_Å": "2 Sn, 2 O and 1 Zn", "bonds_broken": "1 Sn–O and 1 Zn–O", "bonds_made": "1 Sn–O and 3 Zn–O"}, "saddle": {"its_unstable_mode_moves_most": "H", "hydrogen": [{"nearest_O_Å": 2.532, "its_metals": "Sn at 1.82 Å (4 O)", "Bader_charge_e": -0.41}], "atoms_within_3.5_Å_of_the_moving_H_xyz": "H 0.00 0.00 0.00; Sn -0.80 0.76 1.45; Zn 1.59 -1.07 1.38; Zn -1.78 -1.78 -0.23; O -1.79 -0.98 1.50; O 0.02 2.49 0.97; O -0.84 -1.76 -1.88; O 0.90 0.42 2.59; O 1.82 -2.51 -0.25; O 2.79 0.86 -1.20; Sn 0.98 -2.53 -2.09", "imaginary_wavenumber_cm⁻¹": 296}, "end": {"hydrogen_is": "H on metal", "hydrogen": [{"nearest_O_Å": 2.604, "its_metals": "Zn at 1.66 Å (4 O), Sn at 1.99 Å (4 O)", "Bader_charge_e": -0.43}]}, "end_over_the_start_eV": {"r²SCAN": 1.08, "HSE06": 1.08, "DD-PBE0": 1.08, "HISS": 1.14, "HSE06, relaxed": 1.09}, "barrier_eV": {"r²SCAN": 1.27, "HSE06": 1.3, "DD-PBE0": 1.3, "HISS": 1.41, "HSE06, relaxed": 1.31}, "barrier's_range_across_methods": {"eV": 0.14, "percent_of_their_mean": 11}, "zero-point_change_eV": -0.02, "rates": {"100 °C": {"prefactor_THz": 0.99, "log10_of_the_rate_per_second": {"r²SCAN": -5.2, "HSE06": -5.5, "DD-PBE0": -5.6, "HISS": -7.1, "HSE06, relaxed": -5.7}, "range_in_decades": 1.9, "H's_rate_over_D's": 1.4}, "250 °C": {"prefactor_THz": 0.86, "log10_of_the_rate_per_second": {"r²SCAN": -0.3, "HSE06": -0.6, "DD-PBE0": -0.6, "HISS": -1.7, "HSE06, relaxed": -0.7}, "range_in_decades": 1.4, "H's_rate_over_D's": 1.3}, "400 °C": {"prefactor_THz": 0.8, "log10_of_the_rate_per_second": {"r²SCAN": 2.4, "HSE06": 2.2, "DD-PBE0": 2.1, "HISS": 1.3, "HSE06, relaxed": 2.1}, "range_in_decades": 1.1, "H's_rate_over_D's": 1.3}}}]}], "note_on_the_runs": "A run of rough relaxations has up to four, with the time of all and the steps of the longest.", "run_times": ["rough r²SCAN relaxations of a search, in our DFT code, 9 runs (154 atoms): 508 to 2,059 s each on 4 vCPUs (AMD EPYC, Intel Xeon).", "rough r²SCAN bands, with their saddles and descents, in our DFT code, 26 runs (154 atoms): 256 to 8,576 s each on 4 vCPUs (AMD EPYC, Intel Xeon).", "r²SCAN saddle search and single point, in our DFT code, 3 runs (154 atoms): 253 to 347 s each on 8 vCPUs (AMD EPYC, Intel Xeon).", "single points in HSE06, DD-PBE0, HISS, with the search for lower states, in our DFT code, 6 runs (154 atoms): 38 to 53 s each on one H100.", "HSE06 saddle search and single point, in our DFT code, 3 runs (154 atoms): 28 to 32 s each on one H100.", "r²SCAN relaxation and single point, in our DFT code, 3 runs (154 atoms): 212 to 569 s each on 8 vCPUs (AMD EPYC, Intel Xeon).", "HSE06 relaxation and single point, in our DFT code, 3 runs (154 atoms): 21 to 28 s each on one H100.", "the whole cell's rough r²SCAN force constants, by finite differences, in our DFT code, 4 runs (154 atoms): 147 to 191 s each on one H100."]}